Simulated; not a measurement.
{"material": "P-4m2 InGaP₂(100) [zincblende (110)] on R-3m RbTmS₂(10-14)", "family": "junctions of semiconductors and insulators", "design": {"substrate": "RbTmS2", "film": "InGaP2", "fit": 1}, "method": "One abrupt interface between two stoichiometric slabs in vacuum, at 0 K, with the film strained to the substrate. Indices are on the axes of each space group's standard setting. Each crystal was relaxed beforehand in r²SCAN+rVV10 in VASP. The learned potential PET-MAD ranked its faces and endings, and with D3 chose the arrangement, and but for magnetic metals and some other magnets set the film's thinning and inner displacements and each slab's far face, which DFT holds as they are. r²SCAN+rVV10 in our DFT code (PAW, 480 eV, dipole correction) relaxed up to 6 Å on each side of the interface, and the same atoms of each slab alone, for up to three pairs of endings. The values are those of the pair with the highest work of separation less the cost of its two cuts, which is the potential's less what the bare slabs gain in DFT. Band edges are those of the unstrained bulk crystals in HSE06, plus any spin–orbit shift from r²SCAN in VASP, lined up by the atoms' potentials in each slab's middle, and followed to the interface along any field there.", "check_against_measurements": {"summary": "The valence offsets were compared with published measurements on 103 pairs, whatever face was measured, and the conduction offsets on 40, many of them derived from measured gaps. They were 0.91 and 0.93 eV off (root mean square). Half of the valence offsets were within 0.38 eV, but 19 missed by over 1 eV, and the worst by 3.9 eV. Sorted afterwards, those with a face that is said to be made neutral by a partly filled plane, or with a warning of a field, did no better than predicting no change, and those with a gap of over 6 eV were about 1.2 eV off. The work and the dipole are unchecked. About a fifth of the library was added after this comparison: most of its magnets, ordered alloys and semimetals, every crystal of over 24 atoms, and those with Pr, Nd or a noble gas.", "properties": {"valence offset": {"bar": "missed, with a mean error in a change of 0.92 eV, against a bar of 0.35 and 1.76 for predicting no change", "least_change_taken_as_resolved": "0.95 eV"}, "conduction offset": {"bar": "missed, with a mean error in a change of 0.70 eV, against a bar of 0.35 and 1.42 for predicting no change", "least_change_taken_as_resolved": "0.95 eV"}}}, "known_limit": "Where our DFT code holds a lanthanide's 4f shell in the core, it uses pslibrary's PAW files with an added f projector. That projector was set by agreement with VASP, so a repeat in VASP isn't wholly independent.", "warnings": ["Under this face, InGaP₂'s ordered cell has planes with unlike shares of In and Ga, where a random alloy's are alike. So its bare levels and the values belong to this ordering and ending, and needn't be the alloy's.", "The 4f electrons of Tm are held in the core, as for a trivalent atom, by pslibrary's PAW files with an added f projector that was set by agreement with VASP.", "InGaP₂ is a small ordered cell, which stands for a crystal whose mixed atoms are usually disordered. Its gap and band edges may differ from a random one's by a few tenths of an eV.", "Nothing tests how far the two crystals would react in time, or whether this interface could be grown. Other faces, endings or oxygen contents can give very different values."], "substrate": {"formula": "RbTmS2", "space_group": "R-3m", "lattice_lengths_A": [3.982, 3.982, 22.815], "face": "(10-14)", "cells_in_the_ending": 1, "outer_planes_before_relaxing": "RbTmS, S at 0.5 Å, RbTmS at 3.1 Å", "on_the_relaxed_bare_face": "each element's outermost atom lies at a depth of 0.0 Å for Rb, 0.1 Å for S and 0.5 Å for Tm", "hse06_gap_eV": 3.18, "r2scan_rvv10_gap_without_spin_orbit_coupling_eV": 2.65, "spin_orbit_coupling_included": true, "bare_ionisation_energy_eV": 5.12, "bare_electron_affinity_eV": 1.93}, "film": {"formula": "InGaP2", "space_group": "P-4m2", "lattice_lengths_A": [3.985, 3.985, 5.709], "face": "(100)", "cells_in_the_ending": 1, "outer_planes_before_relaxing": "InP, GaP at 2.0 Å", "on_the_relaxed_bare_face": "each element's outermost atom lies at a depth of 0.0 Å for P, 0.6 Å for In and 2.0 Å for Ga", "note": "The lattice lengths are the unstrained crystal's, and the bare levels the strained film's.", "hse06_gap_eV": 1.78, "r2scan_rvv10_gap_without_spin_orbit_coupling_eV": 1.39, "spin_orbit_coupling_included": true, "bare_ionisation_energy_eV": 5.51, "bare_electron_affinity_eV": 3.73}, "fit": "3 cells of InGaP₂(100) on 2 of RbTmS₂(10-14), with [010] along [1-210], in 70.8 Å² and 128 atoms; the film is strained by +3.8% and −0.1% in the plane and −1.3% along its normal", "values": {"valence_offset_eV": 1.18, "conduction_offset_eV": -0.23, "work_of_separation_J_per_m2": 0.64, "shortest_distance_across_A": 2.63, "interface_dipole_eV": 1.57, "alignment": "straddling (type I), with the lower conduction edge in InGaP₂ and the higher valence edge in InGaP₂"}, "standard_errors": {}, "definitions": {"valence_offset_eV": "The film's valence edge less the substrate's.", "conduction_offset_eV": "The film's conduction edge less the substrate's.", "work_of_separation_J_per_m2": "The energy to part the interface into two relaxed slabs, with the film still strained.", "shortest_distance_across_A": "The shortest distance between an atom of the substrate and one of the film.", "interface_dipole_eV": "How far joining raises the film's levels against the substrate's, from where a common vacuum level puts them."}, "search": ["the learned potential PET-MAD, with D3's dispersion, relaxed 32 placings of 2 pairs of endings, and has a work of separation of 0.64 J/m² for this one", "RbTmS₂ ends, before relaxing and in one cell of its face, in RbTmS, S at 0.5 Å, RbTmS at 3.1 Å", "InGaP₂ ends, before relaxing and in one cell of its face, in InP, GaP at 2.0 Å", "InGaP₂'s indices are on its ordered cell's axes, and its (100) is the (110) face of its parent zincblende", "the potential has no spin, and was given Y in place of Tm"], "other_endings": ["in the same DFT with InGaP₂ ending in GaP, InP at 2.0 Å, which ranks 0.05 J/m² behind: valence offset +0.85 eV, conduction offset −0.55 eV, dipole +1.53 eV and work of separation 0.59 J/m², with a bare ionisation energy of 5.80 eV for InGaP₂ and Ga–S nearest across (its joined cell's furthest atom, of Rb, moved 1.72 Å; less sure, for a rearranged joined cell)"], "bonding": "shortest distance across 2.63 Å (In–S, the film's atom first); contacts within 1.17 times their covalent radii and 0.7 Å of both atoms' shortest: In–S 2.8 per nm² at 2.63–2.75 Å, P–Tm 2.8 per nm² at 2.88 Å, P–Rb 1.4 per nm² at 3.01 Å", "structure": {"cell_A": [[3.982, 0.0, 0.0], [0.0, 17.773, 0.0], [0.0, 0.0, 56.0]], "symbols": "S Rb Tm S S Rb Tm S S Rb Tm S S Rb Tm S S Rb Tm S S Rb Tm S S Rb Tm S S Rb Tm S S Rb Tm S S Rb Tm S S Rb Tm S S Rb Tm S S Rb Tm S S Rb Tm S Ga P In P Ga P In P Ga P In P Ga P In P Ga P In P Ga P In P Ga P In P Ga P In P Ga P In P Ga P In P Ga P In P Ga P In P Ga P In P Ga P In P Ga P In P Ga P In P Ga P In P Ga P In P", "substrate_atoms": 56, "positions_from_the_learned_potential_A": [[1.99, 0.66, 6.7], [0.0, 6.9, 6.64], [0.0, 2.4, 7.14], [1.99, 4.31, 7.13], [3.98, 2.48, 9.79], [1.99, 8.77, 9.89], [1.99, 4.4, 9.9], [3.98, 6.24, 10.11], [1.99, 4.36, 12.68], [3.98, 1.75, 12.91], [3.98, 6.19, 12.91], [1.99, 8.03, 13.15], [3.98, 6.14, 15.63], [1.99, 3.53, 15.87], [1.99, 7.98, 15.87], [0.0, 0.93, 16.1], [1.99, 7.92, 18.58], [3.98, 5.32, 18.82], [3.98, 0.88, 18.82], [1.99, 2.71, 19.05], [0.0, 0.79, 21.55], [1.99, 7.06, 21.85], [1.99, 2.63, 21.75], [3.98, 4.56, 22.02], [1.99, 2.46, 24.39], [0.0, 0.29, 25.4], [3.98, 4.21, 24.74], [1.99, 6.03, 25.31], [1.99, 9.55, 6.7], [0.0, 15.79, 6.64], [0.0, 11.28, 7.14], [1.99, 13.2, 7.13], [3.98, 11.37, 9.79], [1.99, 17.65, 9.89], [1.99, 13.29, 9.9], [3.98, 15.13, 10.11], [1.99, 13.24, 12.68], [3.98, 10.64, 12.91], [3.98, 15.08, 12.91], [1.99, 16.92, 13.15], [3.98, 15.03, 15.63], [1.99, 12.42, 15.87], [1.99, 16.86, 15.87], [0.0, 9.82, 16.1], [1.99, 16.81, 18.58], [3.98, 14.21, 18.82], [3.98, 9.76, 18.82], [1.99, 11.6, 19.05], [3.98, 9.71, 21.62], [1.99, 16.09, 21.82], [1.99, 11.57, 21.88], [3.98, 13.42, 22.15], [1.99, 11.62, 24.93], [0.0, 8.66, 24.64], [3.98, 13.57, 24.92], [1.99, 15.51, 24.94], [0.0, 7.23, 48.68], [2.0, 6.17, 49.36], [2.0, 4.64, 47.29], [0.01, 8.98, 47.13], [0.0, 7.58, 45.18], [1.99, 6.22, 45.24], [1.99, 4.64, 43.24], [3.98, 8.96, 43.24], [3.98, 7.6, 41.28], [1.99, 6.26, 41.28], [1.99, 4.64, 39.31], [3.98, 8.96, 39.31], [3.98, 7.6, 37.35], [1.99, 6.26, 37.35], [1.99, 4.64, 35.38], [3.98, 8.96, 35.38], [3.98, 7.6, 33.41], [1.99, 6.26, 33.42], [1.99, 4.64, 31.41], [3.98, 8.99, 31.55], [3.98, 7.73, 29.57], [1.99, 6.4, 29.55], [1.99, 4.8, 27.65], [3.98, 9.03, 27.63], [0.0, 13.16, 48.68], [2.0, 12.09, 49.36], [2.0, 10.57, 47.29], [0.01, 14.91, 47.13], [0.0, 13.51, 45.18], [1.99, 12.15, 45.24], [1.99, 10.56, 43.24], [3.98, 14.89, 43.24], [3.98, 13.53, 41.28], [1.99, 12.18, 41.28], [1.99, 10.56, 39.31], [3.98, 14.89, 39.31], [3.98, 13.53, 37.35], [1.99, 12.18, 37.35], [1.99, 10.56, 35.38], [3.98, 14.89, 35.38], [3.98, 13.53, 33.41], [1.99, 12.18, 33.42], [1.99, 10.53, 31.51], [3.98, 14.97, 31.51], [0.0, 13.45, 29.73], [1.99, 12.17, 29.6], [1.99, 10.51, 27.7], [0.0, 14.47, 27.66], [0.0, 1.31, 48.68], [2.0, 0.24, 49.36], [2.0, 16.49, 47.29], [0.01, 3.06, 47.13], [0.0, 1.66, 45.18], [1.99, 0.3, 45.24], [1.99, 16.49, 43.24], [3.98, 3.04, 43.24], [3.98, 1.68, 41.28], [1.99, 0.33, 41.28], [1.99, 16.49, 39.31], [3.98, 3.04, 39.31], [3.98, 1.68, 37.35], [1.99, 0.33, 37.35], [1.99, 16.49, 35.38], [3.98, 3.04, 35.38], [3.98, 1.68, 33.41], [1.99, 0.33, 33.42], [1.99, 16.58, 31.36], [3.98, 2.99, 31.38], [3.98, 1.73, 29.3], [1.99, 0.28, 29.17], [1.99, 15.91, 27.63], [3.98, 3.24, 27.47]], "relaxed_positions_A": [[1.99, 0.66, 6.7], [0.0, 6.9, 6.64], [0.0, 2.4, 7.14], [1.99, 4.31, 7.13], [3.98, 2.48, 9.79], [1.99, 8.77, 9.89], [1.99, 4.4, 9.9], [3.98, 6.24, 10.11], [1.99, 4.36, 12.68], [3.98, 1.75, 12.91], [3.98, 6.19, 12.91], [1.99, 8.03, 13.15], [3.98, 6.14, 15.63], [1.99, 3.53, 15.87], [1.99, 7.98, 15.87], [0.0, 0.93, 16.1], [1.99, 7.92, 18.58], [3.98, 5.32, 18.82], [3.98, 0.88, 18.82], [1.99, 2.71, 19.05], [-0.0, 0.82, 21.5], [1.99, 7.05, 21.82], [1.99, 2.62, 21.71], [3.98, 4.5, 21.99], [1.99, 2.45, 24.31], [-0.0, 0.27, 25.34], [3.98, 4.16, 24.66], [1.99, 5.94, 25.21], [1.99, 9.55, 6.7], [0.0, 15.79, 6.64], [0.0, 11.28, 7.14], [1.99, 13.2, 7.13], [3.98, 11.37, 9.79], [1.99, 17.65, 9.89], [1.99, 13.29, 9.9], [3.98, 15.13, 10.11], [1.99, 13.24, 12.68], [3.98, 10.64, 12.91], [3.98, 15.08, 12.91], [1.99, 16.92, 13.15], [3.98, 15.03, 15.63], [1.99, 12.42, 15.87], [1.99, 16.86, 15.87], [0.0, 9.82, 16.1], [1.99, 16.81, 18.58], [3.98, 14.21, 18.82], [3.98, 9.76, 18.82], [1.99, 11.6, 19.05], [3.98, 9.74, 21.57], [1.99, 16.09, 21.79], [1.99, 11.57, 21.83], [3.98, 13.38, 22.12], [1.99, 11.66, 24.86], [0.0, 8.65, 24.59], [3.98, 13.56, 24.84], [1.99, 15.45, 24.87], [0.0, 7.22, 48.63], [2.0, 6.15, 49.31], [2.0, 4.63, 47.24], [0.01, 8.97, 47.08], [0.0, 7.57, 45.13], [2.0, 6.21, 45.19], [1.99, 4.62, 43.2], [3.98, 8.95, 43.2], [3.98, 7.59, 41.23], [1.99, 6.24, 41.23], [1.99, 4.62, 39.27], [3.98, 8.95, 39.27], [3.98, 7.59, 37.3], [1.99, 6.24, 37.3], [1.99, 4.62, 35.33], [3.98, 8.95, 35.33], [3.98, 7.59, 33.37], [1.99, 6.24, 33.37], [1.99, 4.62, 31.36], [3.98, 8.97, 31.5], [3.98, 7.72, 29.5], [1.99, 6.38, 29.48], [1.99, 4.77, 27.56], [3.98, 9.03, 27.58], [0.0, 13.14, 48.63], [2.0, 12.08, 49.31], [2.0, 10.55, 47.24], [0.01, 14.89, 47.08], [0.0, 13.49, 45.13], [2.0, 12.13, 45.19], [1.99, 10.55, 43.2], [3.98, 14.87, 43.2], [3.98, 13.51, 41.23], [1.99, 12.17, 41.23], [1.99, 10.55, 39.27], [3.98, 14.87, 39.27], [3.98, 13.51, 37.3], [1.99, 12.17, 37.3], [1.99, 10.55, 35.33], [3.98, 14.87, 35.33], [3.98, 13.51, 33.37], [1.99, 12.17, 33.37], [1.99, 10.5, 31.46], [3.98, 14.96, 31.46], [-0.0, 13.43, 29.68], [1.99, 12.15, 29.56], [1.99, 10.52, 27.64], [-0.0, 14.41, 27.6], [0.0, 1.29, 48.63], [2.0, 0.23, 49.31], [2.0, 16.47, 47.24], [0.01, 3.05, 47.08], [0.0, 1.64, 45.13], [2.0, 0.28, 45.19], [1.99, 16.47, 43.2], [3.98, 3.03, 43.2], [3.98, 1.66, 41.23], [1.99, 0.32, 41.23], [1.99, 16.47, 39.27], [3.98, 3.03, 39.27], [3.98, 1.66, 37.3], [1.99, 0.32, 37.3], [1.99, 16.47, 35.33], [3.98, 3.03, 35.33], [3.98, 1.66, 33.37], [1.99, 0.32, 33.37], [1.99, 16.57, 31.3], [3.98, 2.98, 31.33], [3.98, 1.72, 29.24], [1.99, 0.27, 29.11], [1.99, 15.87, 27.59], [3.98, 3.22, 27.38]], "largest_force_eV_per_A": 0.022}, "run_times": ["structure search with the learned potential PET-MAD and D3 (128 atoms): 250 s on 16 vCPUs (AMD EPYC).", "r²SCAN+rVV10 potentials and edges of a bulk crystal in our DFT code, 2 runs (4 atoms): 5 to 6 s each on 16 vCPUs (AMD EPYC).", "HSE06 band edges of a bulk crystal in our DFT code (4 atoms): 45 s on 16 vCPUs (AMD EPYC).", "HSE06 band edges of a bulk crystal in our DFT code (4 atoms): 8 s on 16 vCPUs (AMD EPYC).", "r²SCAN+rVV10 relaxation of a slab in our DFT code, 5 runs (56 to 128 atoms): 93 to 419 s each on 16 vCPUs (AMD EPYC, Intel Xeon).", "r²SCAN+rVV10 single point of a slab in our DFT code, 5 runs (56 to 128 atoms): 59 to 481 s each on 16 vCPUs (Intel Xeon)."]}